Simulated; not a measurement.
{"material": "Cc Cu₂GeS₃(010) on Pnma GdGaO₃(100)", "family": "junctions of semiconductors and insulators", "design": {"substrate": "GdGaO3", "film": "Cu2GeS3", "fit": 1}, "method": "One abrupt interface between two stoichiometric slabs in vacuum, at 0 K, with the film strained to the substrate. Indices are on the axes of each space group's standard setting. Each crystal was relaxed beforehand in r²SCAN+rVV10 in VASP. The learned potential PET-MAD ranked its faces and endings, and with D3 chose the arrangement, and but for magnetic metals and some other magnets set the film's thinning and inner displacements and each slab's far face, which DFT holds as they are. r²SCAN+rVV10 in our DFT code (PAW, 480 eV, dipole correction) relaxed up to 6 Å on each side of the interface, and the same atoms of each slab alone, for up to three pairs of endings. The values are those of the pair with the highest work of separation less the cost of its two cuts, which is the potential's less what the bare slabs gain in DFT. Band edges are those of the unstrained bulk crystals in HSE06, plus any spin–orbit shift from r²SCAN in VASP, lined up by the atoms' potentials in each slab's middle, and followed to the interface along any field there.", "check_against_measurements": {"summary": "The valence offsets were compared with published measurements on 103 pairs, whatever face was measured, and the conduction offsets on 40, many of them derived from measured gaps. They were 0.91 and 0.93 eV off (root mean square). Half of the valence offsets were within 0.38 eV, but 19 missed by over 1 eV, and the worst by 3.9 eV. Sorted afterwards, those with a face that is said to be made neutral by a partly filled plane, or with a warning of a field, did no better than predicting no change, and those with a gap of over 6 eV were about 1.2 eV off. The work and the dipole are unchecked. About a fifth of the library was added after this comparison: most of its magnets, ordered alloys and semimetals, every crystal of over 24 atoms, and those with Pr, Nd or a noble gas.", "properties": {"valence offset": {"bar": "missed, with a mean error in a change of 0.92 eV, against a bar of 0.35 and 1.76 for predicting no change", "least_change_taken_as_resolved": "0.95 eV"}, "conduction offset": {"bar": "missed, with a mean error in a change of 0.70 eV, against a bar of 0.35 and 1.42 for predicting no change", "least_change_taken_as_resolved": "0.95 eV"}}}, "known_limit": "Where our DFT code holds a lanthanide's 4f shell in the core, it uses pslibrary's PAW files with an added f projector. That projector was set by agreement with VASP, so a repeat in VASP isn't wholly independent. Our DFT code often warns that a k-mesh, which is shifted off Γ, lacks the crystal's symmetry. For 107 bulk crystals with that warning, the HSE06 gaps were within 0.1 eV of VASP's. Its effect on the slabs is untested.", "warnings": ["The 4f electrons of Gd are held in the core, as for a trivalent atom, by pslibrary's PAW files with an added f projector that was set by agreement with VASP.", "Nothing tests how far the two crystals would react in time, or whether this interface could be grown. Other faces, endings or oxygen contents can give very different values."], "substrate": {"formula": "GdGaO3", "space_group": "Pnma", "lattice_lengths_A": [5.528, 7.578, 5.285], "face": "(100)", "cells_in_the_ending": 1, "outer_planes_before_relaxing": "O₂, GdO at 0.8 Å, Ga₂O at 1.2 Å, Gd at 1.5 Å", "on_the_relaxed_bare_face": "each element's outermost atom lies at a depth of 0.0 Å for O, 0.6 Å for Gd and 1.0 Å for Ga", "hse06_gap_eV": 5.82, "r2scan_rvv10_gap_without_spin_orbit_coupling_eV": 4.77, "spin_orbit_coupling_included": true, "bare_ionisation_energy_eV": 7.8, "bare_electron_affinity_eV": 1.98}, "film": {"formula": "Cu2GeS3", "space_group": "Cc", "lattice_lengths_A": [6.401, 11.17, 6.419], "face": "(010)", "cells_in_the_ending": 1, "outer_planes_before_relaxing": "CuGeS₂, Cu₂S₂ at 1.9 Å", "on_the_relaxed_bare_face": "each element's outermost atom lies at a depth of 0.0 Å for S, 0.7 Å for Ge and 0.7 Å for Cu", "note": "The lattice lengths are the unstrained crystal's, and the bare levels the strained film's.", "hse06_gap_eV": 1.23, "r2scan_rvv10_gap_without_spin_orbit_coupling_eV": 0.46, "spin_orbit_coupling_included": true, "bare_ionisation_energy_eV": 5.74, "bare_electron_affinity_eV": 4.51}, "fit": "2 cells of Cu₂GeS₃(010) on 2 of GdGaO₃(100), with [101] along [010], in 80.1 Å² and 236 atoms; the film is strained by +1.9% and +1.2% in the plane and −1.1% along its normal", "values": {"valence_offset_eV": 3.68, "conduction_offset_eV": -0.91, "work_of_separation_J_per_m2": 1.26, "shortest_distance_across_A": 1.87, "interface_dipole_eV": 1.62, "alignment": "straddling (type I), with the lower conduction edge in Cu₂GeS₃ and the higher valence edge in Cu₂GeS₃"}, "standard_errors": {}, "definitions": {"valence_offset_eV": "The film's valence edge less the substrate's.", "conduction_offset_eV": "The film's conduction edge less the substrate's.", "work_of_separation_J_per_m2": "The energy to part the interface into two relaxed slabs, with the film still strained.", "shortest_distance_across_A": "The shortest distance between an atom of the substrate and one of the film.", "interface_dipole_eV": "How far joining raises the film's levels against the substrate's, from where a common vacuum level puts them."}, "search": ["the learned potential PET-MAD, with D3's dispersion, relaxed 32 placings, and has a work of separation of 1.32 J/m² for this one", "GdGaO₃ ends, before relaxing and in one cell of its face, in O₂, GdO at 0.8 Å, Ga₂O at 1.2 Å, Gd at 1.5 Å", "Cu₂GeS₃ ends, before relaxing and in one cell of its face, in CuGeS₂, Cu₂S₂ at 1.9 Å", "the potential has no spin, and was given Y in place of Gd"], "other_endings": [], "bonding": "shortest distance across 1.87 Å (Ge–O, the film's atom first); contacts within 1.17 times their covalent radii and 0.7 Å of both atoms' shortest: Ge–O 2.5 per nm² at 1.87 Å, Cu–O 2.5 per nm² at 2.12 Å, S–Gd 5.0 per nm² at 2.68–3.10 Å", "structure": {"cell_A": [[0.0, 7.578, 0.0], [-10.57, 0.0, 0.0], [0.0, 0.0, 53.76]], "symbols": "O O Gd O Ga Ga O Gd O O O O Gd O Ga Ga O Gd O O O O Gd O Ga Ga O Gd O O O O Gd O Ga Ga O Gd O O O O Gd O Ga Ga O Gd O O O O Gd O Ga Ga O Gd O O O O Gd O Ga Ga O Gd O O O O Gd O Ga Ga O Gd O O O O Gd O Ga Ga O Gd O O O O Gd O Ga Ga O Gd O O O O Gd O Ga Ga O Gd O O O O Gd O Ga Ga O Gd O O O O Gd O Ga Ga O Gd O O O O Gd O Ga Ga O Gd O O S S Cu Ge S Cu Cu S Ge Cu S S S S Cu Ge S Cu Cu S Ge Cu S S S S Cu Ge S Cu Cu S Ge Cu S S S S Cu Ge S Cu Cu S Ge Cu S S S S Cu Ge S Cu Cu S Ge Cu S S S S Cu Ge S Cu Cu S Ge Cu S S S S Cu Ge S Cu Cu S Ge Cu S S S S Cu Ge S Cu Cu S Ge Cu S S", "substrate_atoms": 140, "positions_from_the_learned_potential_A": [[-1.74, 3.64, 6.6], [-1.73, 0.15, 6.61], [-2.48, 5.69, 7.24], [-4.73, 1.9, 7.22], [-5.4, 0.13, 7.57], [-5.4, 3.66, 7.57], [-0.32, 5.68, 7.57], [-2.59, 1.9, 7.7], [-3.72, 4.18, 8.54], [-3.72, 7.18, 8.54], [-1.01, 3.39, 9.24], [-1.01, 0.39, 9.24], [-5.14, 5.68, 9.85], [-3.21, 1.9, 10.01], [-2.65, 0.02, 10.21], [-2.65, 3.77, 10.21], [-2.1, 5.68, 10.34], [-0.08, 1.89, 10.62], [-4.22, 4.2, 11.34], [-4.22, 7.16, 11.34], [-1.6, 3.4, 11.88], [-1.6, 0.39, 11.88], [-2.73, 5.68, 12.64], [-4.76, 1.89, 12.82], [-5.29, 0.0, 12.98], [-5.29, 3.79, 12.98], [-0.53, 5.68, 13.15], [-2.55, 1.89, 13.33], [-3.69, 4.18, 14.09], [-3.69, 7.19, 14.09], [-1.05, 3.4, 14.64], [-1.05, 0.39, 14.64], [-5.2, 5.68, 15.4], [-3.17, 1.89, 15.58], [-2.64, 0.0, 15.75], [-2.64, 3.79, 15.75], [-2.12, 5.68, 15.91], [-0.09, 1.89, 16.1], [-4.24, 4.18, 16.85], [-4.24, 7.19, 16.85], [-1.6, 3.4, 17.41], [-1.6, 0.39, 17.41], [-2.73, 5.68, 18.16], [-4.76, 1.89, 18.35], [-5.29, 0.0, 18.51], [-5.29, 3.79, 18.51], [-0.53, 5.68, 18.68], [-2.55, 1.89, 18.86], [-3.69, 4.18, 19.62], [-3.69, 7.19, 19.62], [-1.06, 3.39, 20.18], [-1.05, 0.41, 20.19], [-5.21, 5.68, 20.89], [-3.17, 1.91, 21.15], [-2.65, 7.56, 21.25], [-2.64, 3.82, 21.27], [-2.1, 5.69, 21.48], [-0.11, 1.92, 21.6], [-4.22, 4.21, 22.32], [-4.3, 7.24, 22.25], [-1.63, 3.42, 23.04], [-1.63, 0.36, 22.97], [-2.68, 5.73, 23.78], [-4.93, 1.96, 23.84], [-5.25, 7.47, 23.91], [-5.24, 3.88, 23.89], [-0.5, 5.72, 24.02], [-2.77, 1.83, 24.23], [-3.69, 3.97, 25.08], [-3.69, 7.41, 24.89], [-7.02, 3.64, 6.6], [-7.02, 0.15, 6.61], [-7.77, 5.69, 7.24], [-10.01, 1.9, 7.22], [-0.12, 0.13, 7.57], [-0.12, 3.66, 7.57], [-5.6, 5.68, 7.57], [-7.88, 1.9, 7.7], [-9.0, 4.18, 8.54], [-9.0, 7.18, 8.54], [-6.29, 3.39, 9.24], [-6.29, 0.39, 9.24], [-10.42, 5.68, 9.85], [-8.49, 1.9, 10.01], [-7.94, 0.02, 10.21], [-7.94, 3.77, 10.21], [-7.39, 5.68, 10.34], [-5.37, 1.89, 10.62], [-9.5, 4.2, 11.34], [-9.5, 7.16, 11.34], [-6.88, 3.4, 11.88], [-6.88, 0.39, 11.88], [-8.02, 5.68, 12.64], [-10.04, 1.89, 12.82], [0.0, 0.0, 12.98], [0.0, 3.79, 12.98], [-5.81, 5.68, 13.15], [-7.84, 1.89, 13.33], [-8.98, 4.18, 14.09], [-8.98, 7.19, 14.09], [-6.33, 3.4, 14.64], [-6.33, 0.39, 14.64], [-10.48, 5.68, 15.4], [-8.46, 1.89, 15.58], [-7.93, 0.0, 15.75], [-7.93, 3.79, 15.75], [-7.4, 5.68, 15.91], [-5.37, 1.89, 16.1], [-9.52, 4.18, 16.85], [-9.52, 7.19, 16.85], [-6.88, 3.4, 17.41], [-6.88, 0.39, 17.41], [-8.02, 5.68, 18.16], [-10.04, 1.89, 18.35], [0.0, 0.0, 18.51], [0.0, 3.79, 18.51], [-5.81, 5.68, 18.68], [-7.84, 1.89, 18.86], [-8.98, 4.18, 19.62], [-8.98, 7.19, 19.62], [-6.34, 3.38, 20.18], [-6.34, 0.4, 20.19], [-10.5, 5.68, 20.9], [-8.45, 1.88, 21.15], [-7.92, 7.55, 21.27], [-7.93, 3.81, 21.25], [-7.39, 5.68, 21.48], [-5.39, 1.88, 21.6], [-9.59, 4.12, 22.24], [-9.5, 7.16, 22.32], [-6.91, 3.43, 22.96], [-6.91, 0.37, 23.04], [-7.98, 5.64, 23.78], [-10.22, 1.83, 23.84], [-10.52, 7.5, 23.89], [-10.54, 3.89, 23.91], [-5.8, 5.65, 24.04], [-8.06, 1.97, 24.22], [-8.97, 3.96, 24.89], [-8.98, 7.39, 25.08], [-9.73, 7.52, 47.16], [-9.71, 3.83, 47.08], [-0.06, 1.88, 46.42], [-0.12, 5.69, 46.51], [-1.85, 5.66, 45.18], [-8.49, 0.01, 45.2], [-3.16, 7.56, 45.14], [-7.15, 5.69, 45.08], [-0.54, 1.78, 43.32], [-0.53, 5.72, 43.29], [-9.76, 0.02, 43.28], [-9.81, 3.77, 43.27], [-7.17, 5.67, 41.43], [-1.84, 5.69, 41.41], [-8.46, 0.02, 41.42], [-3.16, 7.47, 41.39], [-9.77, 3.79, 39.62], [-0.49, 1.91, 39.6], [-0.48, 5.7, 39.57], [-9.78, 0.01, 39.56], [-8.45, 7.47, 37.79], [-3.18, 0.03, 37.75], [-7.13, 5.69, 37.76], [-1.89, 5.67, 37.74], [-9.81, 7.56, 35.9], [-9.77, 3.79, 35.89], [-0.53, 1.92, 35.89], [-0.52, 5.58, 35.86], [-1.85, 5.69, 34.09], [-8.42, 0.02, 34.07], [-3.13, 0.01, 34.05], [-7.14, 5.69, 34.03], [-0.52, 1.79, 32.26], [-0.54, 5.71, 32.23], [-9.77, 0.0, 32.23], [-9.81, 3.78, 32.22], [-7.19, 5.67, 30.4], [-1.86, 5.68, 30.4], [-8.49, 0.03, 30.34], [-3.17, 7.47, 30.33], [-9.78, 3.79, 28.57], [-0.46, 1.91, 28.6], [-0.47, 5.67, 28.6], [-9.82, 7.57, 28.48], [-8.37, 7.43, 26.82], [-3.02, 0.04, 26.89], [-7.08, 5.68, 26.8], [-1.78, 5.69, 26.76], [-4.45, 3.73, 47.16], [-4.42, 0.04, 47.08], [-5.34, 5.67, 46.42], [-5.4, 1.9, 46.51], [-7.14, 1.87, 45.18], [-3.21, 3.79, 45.2], [-8.44, 3.77, 45.14], [-1.86, 1.9, 45.08], [-5.83, 5.57, 43.32], [-5.81, 1.93, 43.29], [-4.48, 3.8, 43.28], [-4.53, 7.56, 43.27], [-1.89, 1.88, 41.43], [-7.13, 1.9, 41.41], [-3.17, 3.81, 41.42], [-8.45, 3.68, 41.39], [-4.49, 0.01, 39.62], [-5.77, 5.7, 39.6], [-5.77, 1.91, 39.57], [-4.49, 3.8, 39.56], [-3.17, 3.68, 37.79], [-8.46, 3.82, 37.75], [-1.84, 1.9, 37.76], [-7.17, 1.88, 37.74], [-4.53, 3.78, 35.9], [-4.49, 0.0, 35.89], [-5.82, 5.71, 35.89], [-5.81, 1.79, 35.86], [-7.13, 1.9, 34.09], [-3.13, 3.81, 34.07], [-8.41, 3.8, 34.05], [-1.85, 1.9, 34.03], [-5.81, 5.58, 32.26], [-5.82, 1.92, 32.23], [-4.49, 3.79, 32.23], [-4.53, 7.57, 32.22], [-1.9, 1.89, 30.39], [-7.14, 1.89, 30.38], [-3.21, 3.82, 30.33], [-8.45, 3.67, 30.33], [-4.49, 0.03, 28.57], [-5.74, 5.72, 28.62], [-5.76, 1.9, 28.57], [-4.53, 3.79, 28.48], [-3.08, 3.95, 26.82], [-8.31, 3.73, 26.89], [-1.82, 2.05, 26.73], [-7.1, 1.75, 26.7]], "relaxed_positions_A": [[-1.74, 3.64, 6.6], [-1.73, 0.15, 6.61], [-2.48, 5.69, 7.24], [-4.73, 1.9, 7.22], [-5.4, 0.13, 7.57], [-5.4, 3.66, 7.57], [-0.32, 5.68, 7.57], [-2.59, 1.9, 7.7], [-3.72, 4.18, 8.54], [-3.72, 7.18, 8.54], [-1.01, 3.39, 9.24], [-1.01, 0.39, 9.24], [-5.14, 5.68, 9.85], [-3.21, 1.9, 10.01], [-2.65, 0.02, 10.21], [-2.65, 3.77, 10.21], [-2.1, 5.68, 10.34], [-0.08, 1.89, 10.62], [-4.22, 4.2, 11.34], [-4.22, 7.16, 11.34], [-1.6, 3.4, 11.88], [-1.6, 0.39, 11.88], [-2.73, 5.68, 12.64], [-4.76, 1.89, 12.82], [-5.29, 0.0, 12.98], [-5.29, 3.79, 12.98], [-0.53, 5.68, 13.15], [-2.55, 1.89, 13.33], [-3.69, 4.18, 14.09], [-3.69, 7.19, 14.09], [-1.05, 3.4, 14.64], [-1.05, 0.39, 14.64], [-5.2, 5.68, 15.4], [-3.17, 1.89, 15.58], [-2.64, 0.0, 15.75], [-2.64, 3.79, 15.75], [-2.12, 5.68, 15.91], [-0.09, 1.89, 16.1], [-4.24, 4.18, 16.85], [-4.24, 7.19, 16.85], [-1.6, 3.4, 17.41], [-1.6, 0.39, 17.41], [-2.73, 5.68, 18.16], [-4.76, 1.89, 18.35], [-5.29, 0.0, 18.51], [-5.29, 3.79, 18.51], [-0.53, 5.68, 18.68], [-2.55, 1.89, 18.86], [-3.69, 4.18, 19.62], [-3.69, 7.19, 19.62], [-1.06, 3.4, 20.17], [-1.05, 0.39, 20.17], [-5.21, 5.68, 20.94], [-3.13, 1.9, 21.16], [-2.64, 7.56, 21.26], [-2.62, 3.81, 21.28], [-2.14, 5.69, 21.45], [-0.09, 1.9, 21.61], [-4.2, 4.15, 22.34], [-4.27, 7.28, 22.27], [-1.6, 3.42, 23.01], [-1.61, 0.34, 22.96], [-2.69, 5.72, 23.8], [-4.96, 1.95, 23.89], [-5.25, 7.49, 23.93], [-5.23, 3.87, 23.92], [-0.46, 5.71, 23.92], [-2.75, 1.83, 24.27], [-3.7, 3.96, 25.11], [-3.69, 7.41, 24.92], [-7.02, 3.64, 6.6], [-7.02, 0.15, 6.61], [-7.77, 5.69, 7.24], [-10.01, 1.9, 7.22], [-0.12, 0.13, 7.57], [-0.12, 3.66, 7.57], [-5.6, 5.68, 7.57], [-7.88, 1.9, 7.7], [-9.0, 4.18, 8.54], [-9.0, 7.18, 8.54], [-6.29, 3.39, 9.24], [-6.29, 0.39, 9.24], [-10.42, 5.68, 9.85], [-8.49, 1.9, 10.01], [-7.94, 0.02, 10.21], [-7.94, 3.77, 10.21], [-7.39, 5.68, 10.34], [-5.37, 1.89, 10.62], [-9.5, 4.2, 11.34], [-9.5, 7.16, 11.34], [-6.88, 3.4, 11.88], [-6.88, 0.39, 11.88], [-8.02, 5.68, 12.64], [-10.04, 1.89, 12.82], [0.0, 0.0, 12.98], [0.0, 3.79, 12.98], [-5.81, 5.68, 13.15], [-7.84, 1.89, 13.33], [-8.98, 4.18, 14.09], [-8.98, 7.19, 14.09], [-6.33, 3.4, 14.64], [-6.33, 0.39, 14.64], [-10.48, 5.68, 15.4], [-8.46, 1.89, 15.58], [-7.93, 0.0, 15.75], [-7.93, 3.79, 15.75], [-7.4, 5.68, 15.91], [-5.37, 1.89, 16.1], [-9.52, 4.18, 16.85], [-9.52, 7.19, 16.85], [-6.88, 3.4, 17.41], [-6.88, 0.39, 17.41], [-8.02, 5.68, 18.16], [-10.04, 1.89, 18.35], [0.0, 0.0, 18.51], [0.0, 3.79, 18.51], [-5.81, 5.68, 18.68], [-7.84, 1.89, 18.86], [-8.98, 4.18, 19.62], [-8.98, 7.19, 19.62], [-6.34, 3.4, 20.17], [-6.34, 0.38, 20.17], [-10.49, 5.69, 20.95], [-8.41, 1.88, 21.16], [-7.91, 7.56, 21.27], [-7.92, 3.81, 21.26], [-7.42, 5.68, 21.46], [-5.38, 1.89, 21.61], [-9.55, 4.08, 22.27], [-9.48, 7.23, 22.34], [-6.89, 3.45, 22.96], [-6.88, 0.37, 23.01], [-7.97, 5.65, 23.8], [-10.26, 1.84, 23.9], [-10.51, 7.5, 23.92], [-10.53, 3.88, 23.93], [-5.75, 5.66, 23.95], [-8.05, 1.96, 24.25], [-8.97, 3.96, 24.92], [-8.98, 7.4, 25.11], [-9.67, 7.53, 47.16], [-9.65, 3.84, 47.09], [0.0, 1.88, 46.43], [-0.06, 5.69, 46.52], [-1.79, 5.66, 45.18], [-8.43, 0.01, 45.2], [-3.1, 7.56, 45.15], [-7.09, 5.7, 45.09], [-0.48, 1.79, 43.33], [-0.47, 5.72, 43.29], [-9.7, 0.02, 43.29], [-9.75, 3.77, 43.28], [-7.11, 5.67, 41.44], [-1.78, 5.69, 41.42], [-8.4, 0.03, 41.42], [-3.1, 7.47, 41.4], [-9.71, 3.8, 39.63], [-0.43, 1.91, 39.6], [-0.42, 5.7, 39.58], [-9.72, 0.01, 39.56], [-8.39, 7.47, 37.8], [-3.12, 0.03, 37.76], [-7.07, 5.69, 37.76], [-1.83, 5.67, 37.75], [-9.75, 7.57, 35.91], [-9.71, 3.79, 35.89], [-0.47, 1.92, 35.9], [-0.46, 5.58, 35.87], [-1.79, 5.69, 34.1], [-8.36, 0.02, 34.08], [-3.07, 0.02, 34.05], [-7.08, 5.7, 34.04], [-0.46, 1.79, 32.27], [-0.48, 5.72, 32.23], [-9.71, 0.01, 32.24], [-9.75, 3.78, 32.22], [-7.12, 5.68, 30.39], [-1.78, 5.67, 30.39], [-8.41, 0.02, 30.36], [-3.1, 7.46, 30.34], [-9.68, 3.79, 28.56], [-0.39, 1.92, 28.61], [-0.4, 5.65, 28.59], [-9.77, 7.56, 28.5], [-8.32, 7.44, 26.85], [-2.89, 0.05, 26.87], [-7.0, 5.69, 26.74], [-1.7, 5.68, 26.7], [-4.39, 3.74, 47.16], [-4.36, 0.05, 47.09], [-5.28, 5.67, 46.43], [-5.34, 1.9, 46.52], [-7.08, 1.88, 45.18], [-3.15, 3.8, 45.2], [-8.38, 3.78, 45.15], [-1.8, 1.91, 45.09], [-5.77, 5.57, 43.33], [-5.75, 1.93, 43.29], [-4.42, 3.81, 43.29], [-4.47, 7.56, 43.28], [-1.83, 1.88, 41.44], [-7.07, 1.9, 41.42], [-3.11, 3.82, 41.42], [-8.39, 3.68, 41.4], [-4.43, 0.01, 39.63], [-5.71, 5.7, 39.6], [-5.71, 1.91, 39.58], [-4.43, 3.8, 39.56], [-3.11, 3.68, 37.8], [-8.4, 3.82, 37.76], [-1.78, 1.9, 37.76], [-7.11, 1.89, 37.75], [-4.47, 3.78, 35.91], [-4.43, 0.01, 35.89], [-5.76, 5.71, 35.9], [-5.75, 1.79, 35.87], [-7.07, 1.9, 34.1], [-3.07, 3.81, 34.08], [-8.35, 3.8, 34.05], [-1.79, 1.91, 34.04], [-5.75, 5.58, 32.27], [-5.76, 1.93, 32.23], [-4.43, 3.8, 32.24], [-4.47, 7.57, 32.22], [-1.84, 1.89, 30.39], [-7.06, 1.88, 30.38], [-3.12, 3.81, 30.36], [-8.38, 3.67, 30.34], [-4.4, 0.03, 28.56], [-5.68, 5.74, 28.61], [-5.68, 1.89, 28.59], [-4.48, 3.81, 28.5], [-3.04, 3.95, 26.85], [-8.18, 3.72, 26.87], [-1.75, 2.07, 26.75], [-7.02, 1.72, 26.71]], "largest_force_eV_per_A": 0.015}, "run_times": ["structure search with the learned potential PET-MAD and D3 (236 atoms): 462 s on 16 vCPUs (AMD EPYC).", "r²SCAN+rVV10 potentials and edges of a bulk crystal in our DFT code (20 atoms): 6 s on 16 vCPUs (AMD EPYC).", "HSE06 band edges of a bulk crystal in our DFT code (20 atoms): 21 s on 60 vCPUs (AMD EPYC).", "r²SCAN+rVV10 potentials and edges of a bulk crystal in our DFT code (12 atoms): 20 s on 16 vCPUs (AMD EPYC).", "HSE06 band edges of a bulk crystal in our DFT code (12 atoms): 51 s on 16 vCPUs (AMD EPYC).", "r²SCAN+rVV10 relaxation of a slab in our DFT code, 3 runs (140 to 236 atoms): 426 to 5,104 s each on 16 vCPUs (AMD EPYC, Intel Xeon).", "r²SCAN+rVV10 single point of a slab in our DFT code, 2 runs (140 to 236 atoms): 183 to 5,652 s each on 16 vCPUs (AMD EPYC, Intel Xeon).", "r²SCAN+rVV10 relaxation of a slab in our DFT code (96 atoms): 89 s on 16 vCPUs (Intel Xeon).", "r²SCAN+rVV10 single point of a slab in our DFT code (96 atoms): 55 s on 16 vCPUs (AMD EPYC)."]}